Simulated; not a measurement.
{"material": "Fddd TiSi₂(001) on P4mm PbTiO₃(100)", "family": "metals on semiconductors and insulators", "design": {"substrate": "PbTiO3", "film": "TiSi2", "fit": 1}, "method": "One abrupt interface between two stoichiometric slabs in vacuum, at 0 K, with the film strained to the substrate. Indices are on the axes of each space group's standard setting. Each crystal was relaxed beforehand in r²SCAN+rVV10 in VASP. The learned potential PET-MAD ranked its faces and endings, and with D3 chose the arrangement, and but for magnetic metals and some other magnets set the film's thinning and inner displacements and each slab's far face, which DFT holds as they are. r²SCAN+rVV10 in our DFT code (PAW, 480 eV, dipole correction) relaxed up to 6 Å on each side of the interface, and the same atoms of each slab alone, for up to three pairs of endings. The values are those of the pair with the highest work of separation less the cost of its two cuts, which is the potential's less what the bare slabs gain in DFT. Band edges are those of the unstrained bulk crystals in HSE06, plus any spin–orbit shift from r²SCAN in VASP, lined up by the atoms' potentials in each slab's middle, and followed to the interface along any field there.", "check_against_measurements": {"summary": "The barriers were compared with published measurements on 249 pairs, whatever face was measured and with a pair's two barriers related by its measured gap, and were 0.45 eV off for electrons and 0.53 for holes (root mean square), with the largest misses on wide gaps. Their differences between two substrates under one metal beat predicting none, though for electrons only narrowly without the gaps of over 5 eV, but those between two metals on one substrate didn't: they were 0.44 eV off against 0.38, though 70% of those measured at 0.2 eV or more had the right sign. The works were compared with those of 62 pairs, mostly from liquid drops on ceramics or glass and then raised by 28% (the median by which the solid metals' calculated surface energies exceed their liquids' measured surface tensions), and were 0.76 J/m² too high on average, most of all on nitrides, SiC and diamond, and their differences were worse than predicting none (1.04 against 0.54 J/m²). The dipole is unchecked. Where two metals' barriers were calculated to differ by 0.65 eV or more, the measured difference was typically a third of that, so a ranking of metals is the calculation's, and may not hold in real contacts. The 25 electron barriers that were calculated at 0.6 eV or less, with 1.5 eV or more for holes, were 0.5 eV too low on average. About a fifth of the library was added after this comparison: most of its magnets, ordered alloys and semimetals, every crystal of over 24 atoms, and those with Pr, Nd or a noble gas. Eleven electron barriers with those metals, seven of them Cr's, were then 0.77 eV off, or 0.43 without Cr on BN, which was 2.2 eV too low. Three more were stopped unfinished.", "properties": {"electron barrier": {"bar": "missed, with an error in a change of substrate of 0.63 eV, against a bar of 0.40 and 1.31 for predicting no change", "least_change_taken_as_resolved": "0.65 eV"}, "hole barrier": {"bar": "missed, with an error in a change of substrate of 0.80 eV, against a bar of 0.40 and 1.71 for predicting no change", "least_change_taken_as_resolved": "0.8 eV"}}, "failed": {"a barrier's change between two metals on one substrate": "an error of 0.44 eV, against a bar of 0.40 and 0.38 for predicting no change", "work of separation": "an error in a change of 1.04 J/m², against a bar of 0.45 and 0.54 for predicting no change"}}, "known_limit": "Against measurements of liquid metals on crystals with a gap, this method's works of separation did worse than predicting no change. They are those of ideal, clean faces, and can be many times the measured ones, above all on diamond, SiC and nitrides.", "warnings": ["Nothing tests how far the two crystals would react in time, or whether this interface could be grown. Other faces, endings or oxygen contents can give very different values."], "substrate": {"formula": "PbTiO3", "space_group": "P4mm", "lattice_lengths_A": [3.895, 3.895, 4.133], "face": "(100)", "cells_in_the_ending": 1, "outer_planes_before_relaxing": "TiO₂, PbO at 1.9 Å", "on_the_relaxed_bare_face": "each element's outermost atom lies at a depth of 0.0 Å for O, 0.2 Å for Ti and 1.8 Å for Pb", "hse06_gap_eV": 2.86, "r2scan_rvv10_gap_without_spin_orbit_coupling_eV": 2.0, "spin_orbit_coupling_included": true, "bare_ionisation_energy_eV": 6.14, "bare_electron_affinity_eV": 3.28}, "film": {"formula": "TiSi2", "space_group": "Fddd", "lattice_lengths_A": [4.777, 8.226, 8.508], "face": "(001)", "cells_in_the_ending": 1, "outer_planes_before_relaxing": "TiSi₂, TiSi₂ at 2.1 Å", "on_the_relaxed_bare_face": "each element's outermost atom lies at a depth of 0.0 Å for Ti and 0.0 Å for Si", "note": "The lattice lengths are the unstrained crystal's, and the bare levels the strained film's.", "bare_work_function_eV": 3.66}, "fit": "5 cells of TiSi₂(001) on 6 of PbTiO₃(100), with [3-10] along [001], in 96.6 Å² and 240 atoms; the film is strained by +0.1% and −1.8% in the plane and +0.7% along its normal", "values": {"electron_barrier_eV": 0.59, "hole_barrier_eV": 2.27, "work_of_separation_J_per_m2": 1.68, "shortest_distance_across_A": 1.73, "interface_dipole_eV": -0.21}, "standard_errors": {}, "definitions": {"electron_barrier_eV": "The substrate's conduction edge less the Fermi level.", "hole_barrier_eV": "The Fermi level less the substrate's valence edge.", "work_of_separation_J_per_m2": "The energy to part the interface into two relaxed slabs, with the film still strained.", "shortest_distance_across_A": "The shortest distance between an atom of the substrate and one of the film.", "interface_dipole_eV": "How far joining raises the film's levels against the substrate's, from where a common vacuum level puts them."}, "search": ["the learned potential PET-MAD, with D3's dispersion, relaxed 32 placings of 2 pairs of endings, and has a work of separation of 1.77 J/m² for this one", "PbTiO₃ ends, before relaxing and in one cell of its face, in TiO₂, PbO at 1.9 Å", "TiSi₂ ends, before relaxing and in one cell of its face, in TiSi₂, TiSi₂ at 2.1 Å"], "other_endings": ["in the same DFT with PbTiO₃ ending in PbO, TiO₂ at 1.9 Å, which ranks 0.62 J/m² behind: electron barrier 0.43 eV, hole barrier 2.43 eV, dipole +0.92 eV and work of separation 1.07 J/m², with a bare ionisation energy of 5.17 eV for PbTiO₃ and Ti–O nearest across (its joined cell's furthest atom, of O, moved 1.14 Å; less sure, for charge in r²SCAN's own bands and the start of a reaction or of mixing)"], "bonding": "shortest distance across 1.73 Å (Si–O, the film's atom first); contacts within 1.17 times their covalent radii and 0.7 Å of both atoms' shortest: Si–O 1.0 per nm² at 1.73 Å, Ti–O 5.2 per nm² at 1.94–2.06 Å, Si–Ti 8.3 per nm² at 2.59–2.74 Å", "structure": {"cell_A": [[0.0, 8.266, 0.0], [-11.686, -4.133, 0.0], [0.0, 0.0, 44.8]], "symbols": "Pb O Ti O O Pb O Ti O O Pb O Ti O O Pb O Ti O O Pb O Ti O O Pb O Ti O O Pb O Ti O O Pb O Ti O O Pb O Ti O O Pb O Ti O O Pb O Ti O O Pb O Ti O O Pb O Ti O O Pb O Ti O O Pb O Ti O O Pb O Ti O O Pb O Ti O O Pb O Ti O O Pb O Ti O O Pb O Ti O O Pb O Ti O O Pb O Ti O O Pb O Ti O O Pb O Ti O O Pb O Ti O O Pb O Ti O O Pb O Ti O O Pb O Ti O O Pb O Ti O O Pb O Ti O O Ti Si Si Ti Si Si Ti Si Si Ti Si Si Ti Si Si Ti Si Si Ti Si Si Ti Si Si Ti Si Si Ti Si Si Ti Si Si Ti Si Si Ti Si Si Ti Si Si Ti Si Si Ti Si Si Ti Si Si Ti Si Si Ti Si Si Ti Si Si Ti Si Si Ti Si Si Ti Si Si Ti Si Si Ti Si Si Ti Si Si Ti Si Si Ti Si Si Ti Si Si Ti Si Si", "substrate_atoms": 150, "positions_from_the_learned_potential_A": [[-7.78, -0.17, 7.2], [-5.85, 2.58, 7.19], [-5.84, 2.21, 9.04], [-5.85, 0.44, 9.05], [-7.79, 2.58, 9.07], [-7.78, -0.01, 11.06], [-5.85, 2.56, 11.04], [-5.84, 2.23, 12.97], [-5.84, 0.44, 12.97], [-7.79, 2.54, 12.97], [-7.79, 0.02, 14.92], [-5.84, 2.54, 14.92], [-5.84, 2.23, 16.87], [-5.84, 0.44, 16.87], [-7.79, 2.54, 16.87], [-7.79, 0.02, 18.82], [-5.84, 2.54, 18.82], [-5.83, 2.23, 20.78], [-5.84, 0.45, 20.76], [-7.81, 2.56, 20.78], [-7.7, 0.01, 22.76], [-5.86, 2.53, 22.71], [-5.86, 2.24, 24.78], [-6.18, 0.33, 24.9], [-7.78, 2.58, 24.45], [-7.78, 3.96, 7.2], [-5.85, -1.55, 7.19], [-5.84, -1.92, 9.04], [-5.85, 4.57, 9.05], [-7.79, -1.55, 9.07], [-7.78, 4.12, 11.06], [-5.85, -1.57, 11.04], [-5.84, -1.9, 12.97], [-5.84, 4.58, 12.97], [-7.79, -1.59, 12.97], [-7.79, 4.15, 14.92], [-5.84, -1.59, 14.92], [-5.84, -1.9, 16.87], [-5.84, 4.58, 16.87], [-7.79, -1.59, 16.87], [-7.79, 4.15, 18.82], [-5.84, -1.59, 18.82], [-5.85, -1.91, 20.78], [-5.84, 4.58, 20.76], [-7.81, -1.61, 20.78], [-7.72, 4.16, 22.65], [-5.83, -1.6, 22.7], [-5.82, -1.89, 24.79], [-5.5, 4.46, 24.91], [-7.79, -1.81, 24.41], [-3.89, -0.17, 7.2], [-1.95, 2.58, 7.19], [-1.94, 2.21, 9.04], [-1.95, 0.44, 9.05], [-3.9, 2.58, 9.07], [-3.89, -0.01, 11.06], [-1.95, 2.56, 11.04], [-1.95, 2.23, 12.97], [-1.95, 0.44, 12.97], [-3.9, 2.54, 12.97], [-3.9, 0.02, 14.92], [-1.95, 2.54, 14.92], [-1.95, 2.23, 16.87], [-1.95, 0.44, 16.87], [-3.9, 2.54, 16.87], [-3.9, 0.02, 18.82], [-1.95, 2.54, 18.82], [-1.94, 2.24, 20.75], [-1.91, 0.46, 20.75], [-3.88, 2.52, 20.78], [-3.95, 0.03, 22.65], [-1.79, 2.44, 22.73], [-2.02, 2.24, 24.63], [-1.95, 0.4, 24.99], [-3.89, 2.32, 24.42], [-3.89, 3.96, 7.2], [-1.95, 6.71, 7.19], [-1.94, 6.35, 9.04], [-1.95, 4.57, 9.05], [-3.9, 6.71, 9.07], [-3.89, 4.12, 11.06], [-1.95, 6.69, 11.04], [-1.95, 6.36, 12.97], [-1.95, 4.58, 12.97], [-3.9, 6.68, 12.97], [-3.9, 4.15, 14.92], [-1.95, 6.68, 14.92], [-1.95, 6.36, 16.87], [-1.95, 4.58, 16.87], [-3.9, 6.68, 16.87], [-3.9, 4.15, 18.82], [-1.95, 6.68, 18.82], [-1.94, 6.36, 20.73], [-1.94, 4.59, 20.79], [-3.88, 6.69, 20.78], [-3.96, 4.13, 22.77], [-1.83, 6.78, 22.69], [-2.07, 6.36, 24.53], [-2.03, 4.59, 24.48], [-3.91, 6.71, 24.43], [-11.68, 3.96, 7.2], [-9.74, -1.55, 7.19], [-9.73, -1.92, 9.04], [-9.74, 4.57, 9.05], [-0.0, 2.58, 9.07], [-11.68, 4.12, 11.06], [-9.74, -1.57, 11.04], [-9.74, -1.9, 12.97], [-9.74, 4.58, 12.97], [0.0, 2.54, 12.97], [0.0, 0.02, 14.92], [-9.74, -1.59, 14.92], [-9.74, -1.9, 16.87], [-9.74, 4.58, 16.87], [0.0, 2.54, 16.87], [0.0, 0.02, 18.82], [-9.74, -1.59, 18.82], [-9.74, -1.89, 20.75], [-9.77, 4.59, 20.75], [-11.69, -1.57, 20.71], [-11.68, -4.05, 22.58], [-9.9, -1.69, 22.73], [-9.65, -1.88, 24.62], [-9.73, 4.54, 25.0], [-11.68, -1.29, 24.85], [-11.68, -0.17, 7.2], [-9.74, 2.58, 7.19], [-9.73, 2.21, 9.04], [-9.74, 0.44, 9.05], [-0.0, 6.71, 9.07], [-11.68, -0.01, 11.06], [-9.74, 2.56, 11.04], [-9.74, 2.23, 12.97], [-9.74, 0.44, 12.97], [0.0, 6.68, 12.97], [0.0, 4.15, 14.92], [-9.74, 2.54, 14.92], [-9.74, 2.23, 16.87], [-9.74, 0.44, 16.87], [0.0, 6.68, 16.87], [0.0, 4.15, 18.82], [-9.74, 2.54, 18.82], [-9.74, 2.22, 20.73], [-9.74, 0.45, 20.79], [-11.68, 2.58, 20.73], [-11.68, 0.03, 22.74], [-9.86, 2.64, 22.7], [-9.62, 2.22, 24.53], [-9.66, 0.45, 24.48], [-11.68, 2.49, 24.95], [-9.35, 0.12, 37.61], [-7.02, 1.62, 37.59], [-9.34, 2.76, 37.59], [-7.01, 0.12, 35.51], [-6.98, 2.87, 35.48], [-9.37, 1.51, 35.48], [-8.17, 2.19, 33.35], [-10.54, 3.6, 33.37], [-5.81, 0.78, 33.37], [-10.51, 2.17, 31.26], [-8.13, 0.78, 31.27], [-8.21, 3.6, 31.27], [-9.35, 0.13, 29.17], [-7.01, 1.48, 29.13], [-9.3, 2.87, 29.15], [-9.38, 4.31, 26.93], [-7.08, 2.8, 27.1], [-9.35, 1.6, 27.14], [-11.68, -4.01, 37.61], [-9.36, -2.52, 37.59], [-11.67, -1.37, 37.59], [-9.34, 4.26, 35.51], [-9.32, -1.26, 35.48], [-0.02, 1.51, 35.48], [-10.51, -1.95, 33.35], [-1.19, 3.6, 33.37], [-8.15, 4.91, 33.37], [-1.17, 2.19, 31.27], [-10.5, -3.36, 31.23], [-10.55, -0.55, 31.27], [-11.67, -4.12, 29.07], [-9.4, -2.62, 29.14], [-11.67, -1.19, 29.15], [-11.68, -0.19, 26.56], [-9.27, -1.25, 27.13], [-11.67, -2.58, 27.23], [-2.34, 4.26, 37.61], [-0.01, 5.75, 37.59], [-2.33, 6.9, 37.59], [-11.68, 0.12, 35.51], [-11.65, 2.87, 35.48], [-2.36, 5.64, 35.48], [-1.16, 6.32, 33.35], [-3.53, -0.54, 33.37], [-10.48, 0.78, 33.37], [-3.5, 6.32, 31.25], [-1.12, 4.92, 31.26], [-1.18, 7.73, 31.25], [-2.34, 4.27, 29.16], [-0.03, 5.55, 29.09], [-2.29, 7.0, 29.14], [-2.29, 0.17, 26.94], [-0.03, 6.65, 26.69], [-2.39, 5.71, 27.13], [-4.67, 0.12, 37.61], [-2.34, 1.62, 37.59], [-4.66, 2.76, 37.59], [-2.33, 0.12, 35.51], [-2.3, 2.87, 35.48], [-4.7, 1.51, 35.48], [-3.5, 2.19, 33.35], [-5.87, 3.6, 33.37], [-1.13, 0.78, 33.37], [-5.84, 2.19, 31.26], [-3.46, 0.78, 31.26], [-3.54, 3.59, 31.27], [-4.66, 0.13, 29.14], [-2.35, 1.5, 29.15], [-4.67, 2.92, 29.13], [-4.8, 4.3, 26.83], [-2.39, 2.86, 27.14], [-4.57, 1.62, 27.1], [-7.01, 4.26, 37.61], [-4.68, 5.75, 37.59], [-7.0, -1.37, 37.59], [-4.67, 4.26, 35.51], [-4.64, -1.26, 35.48], [-7.04, 5.64, 35.48], [-5.84, -1.95, 33.35], [-8.2, -0.54, 33.37], [-3.47, 4.91, 33.37], [-8.18, -1.94, 31.25], [-5.81, 4.91, 31.26], [-5.86, -0.54, 31.26], [-7.02, 4.28, 29.14], [-4.72, 5.64, 29.12], [-6.97, -1.22, 29.12], [-6.88, 0.17, 26.83], [-4.59, -1.31, 27.09], [-7.12, -2.52, 27.09]], "relaxed_positions_A": [[-7.78, -0.17, 7.2], [-5.85, 2.58, 7.19], [-5.84, 2.21, 9.04], [-5.85, 0.44, 9.05], [-7.79, 2.58, 9.07], [-7.78, -0.01, 11.06], [-5.85, 2.56, 11.04], [-5.84, 2.23, 12.97], [-5.84, 0.44, 12.97], [-7.79, 2.54, 12.97], [-7.79, 0.02, 14.92], [-5.84, 2.54, 14.92], [-5.84, 2.23, 16.87], [-5.84, 0.44, 16.87], [-7.79, 2.54, 16.87], [-7.79, 0.02, 18.82], [-5.84, 2.54, 18.82], [-5.84, 2.23, 20.8], [-5.84, 0.44, 20.77], [-7.82, 2.56, 20.78], [-7.66, 0.02, 22.82], [-5.87, 2.52, 22.71], [-5.86, 2.27, 24.86], [-6.2, 0.3, 24.9], [-7.84, 2.56, 24.5], [-7.78, 3.96, 7.2], [-5.85, -1.55, 7.19], [-5.84, -1.92, 9.04], [-5.85, 4.57, 9.05], [-7.79, -1.55, 9.07], [-7.78, 4.12, 11.06], [-5.85, -1.57, 11.04], [-5.84, -1.9, 12.97], [-5.84, 4.58, 12.97], [-7.79, -1.59, 12.97], [-7.79, 4.15, 14.92], [-5.84, -1.59, 14.92], [-5.84, -1.9, 16.87], [-5.84, 4.58, 16.87], [-7.79, -1.59, 16.87], [-7.79, 4.15, 18.82], [-5.84, -1.59, 18.82], [-5.85, -1.91, 20.8], [-5.84, 4.57, 20.77], [-7.81, -1.62, 20.79], [-7.72, 4.15, 22.72], [-5.81, -1.61, 22.71], [-5.83, -1.86, 24.87], [-5.49, 4.44, 24.9], [-7.84, -1.81, 24.42], [-3.89, -0.17, 7.2], [-1.95, 2.58, 7.19], [-1.94, 2.21, 9.04], [-1.95, 0.44, 9.05], [-3.9, 2.58, 9.07], [-3.89, -0.01, 11.06], [-1.95, 2.56, 11.04], [-1.95, 2.23, 12.97], [-1.95, 0.44, 12.97], [-3.9, 2.54, 12.97], [-3.9, 0.02, 14.92], [-1.95, 2.54, 14.92], [-1.95, 2.23, 16.87], [-1.95, 0.44, 16.87], [-3.9, 2.54, 16.87], [-3.9, 0.02, 18.82], [-1.95, 2.54, 18.82], [-1.95, 2.24, 20.74], [-1.9, 0.45, 20.74], [-3.88, 2.51, 20.79], [-3.97, 0.02, 22.71], [-1.75, 2.41, 22.71], [-2.0, 2.28, 24.59], [-1.91, 0.43, 25.03], [-3.84, 2.33, 24.46], [-3.89, 3.96, 7.2], [-1.95, 6.71, 7.19], [-1.94, 6.35, 9.04], [-1.95, 4.57, 9.05], [-3.9, 6.71, 9.07], [-3.89, 4.12, 11.06], [-1.95, 6.69, 11.04], [-1.95, 6.36, 12.97], [-1.95, 4.58, 12.97], [-3.9, 6.68, 12.97], [-3.9, 4.15, 14.92], [-1.95, 6.68, 14.92], [-1.95, 6.36, 16.87], [-1.95, 4.58, 16.87], [-3.9, 6.68, 16.87], [-3.9, 4.15, 18.82], [-1.95, 6.68, 18.82], [-1.95, 6.36, 20.73], [-1.94, 4.59, 20.79], [-3.87, 6.69, 20.78], [-4.03, 4.15, 22.83], [-1.8, 6.76, 22.7], [-2.04, 6.32, 24.5], [-2.03, 4.54, 24.49], [-3.85, 6.7, 24.48], [-11.68, 3.96, 7.2], [-9.74, -1.55, 7.19], [-9.73, -1.92, 9.04], [-9.74, 4.57, 9.05], [-0.0, 2.58, 9.07], [-11.68, 4.12, 11.06], [-9.74, -1.57, 11.04], [-9.74, -1.9, 12.97], [-9.74, 4.58, 12.97], [0.0, 2.54, 12.97], [0.0, 0.02, 14.92], [-9.74, -1.59, 14.92], [-9.74, -1.9, 16.87], [-9.74, 4.58, 16.87], [0.0, 2.54, 16.87], [0.0, 0.02, 18.82], [-9.74, -1.59, 18.82], [-9.73, -1.9, 20.74], [-9.79, 4.59, 20.74], [-11.69, -1.56, 20.69], [-11.68, -4.0, 22.55], [-9.94, -1.72, 22.71], [-9.68, -1.85, 24.58], [-9.77, 4.57, 25.02], [-11.68, -1.28, 24.89], [-11.68, -0.17, 7.2], [-9.74, 2.58, 7.19], [-9.73, 2.21, 9.04], [-9.74, 0.44, 9.05], [-0.0, 6.71, 9.07], [-11.68, -0.01, 11.06], [-9.74, 2.56, 11.04], [-9.74, 2.23, 12.97], [-9.74, 0.44, 12.97], [0.0, 6.68, 12.97], [0.0, 4.15, 14.92], [-9.74, 2.54, 14.92], [-9.74, 2.23, 16.87], [-9.74, 0.44, 16.87], [0.0, 6.68, 16.87], [0.0, 4.15, 18.82], [-9.74, 2.54, 18.82], [-9.73, 2.23, 20.73], [-9.75, 0.46, 20.79], [-11.69, 2.58, 20.72], [-11.68, 0.03, 22.66], [-9.88, 2.63, 22.7], [-9.66, 2.18, 24.51], [-9.66, 0.4, 24.47], [-11.7, 2.45, 25.07], [-9.35, 0.12, 37.7], [-7.02, 1.62, 37.68], [-9.34, 2.76, 37.68], [-7.01, 0.12, 35.6], [-6.98, 2.87, 35.56], [-9.37, 1.51, 35.56], [-8.18, 2.19, 33.44], [-10.54, 3.6, 33.45], [-5.81, 0.78, 33.45], [-10.52, 2.18, 31.31], [-8.14, 0.79, 31.33], [-8.19, 3.59, 31.33], [-9.35, 0.13, 29.21], [-7.0, 1.5, 29.17], [-9.31, 2.88, 29.2], [-9.38, 4.32, 26.9], [-7.05, 2.79, 27.11], [-9.31, 1.64, 27.17], [-11.68, -4.01, 37.7], [-9.36, -2.52, 37.68], [-11.67, -1.37, 37.68], [-9.35, 4.26, 35.6], [-9.32, -1.26, 35.56], [-0.03, 1.51, 35.56], [-10.51, -1.95, 33.44], [-1.19, 3.6, 33.45], [-8.15, 4.91, 33.45], [-1.18, 2.19, 31.33], [-10.5, -3.35, 31.31], [-10.54, -0.55, 31.34], [-11.67, -4.13, 29.15], [-9.38, -2.63, 29.18], [-11.67, -1.19, 29.21], [-11.7, -0.22, 26.57], [-9.3, -1.28, 27.15], [-11.66, -2.6, 27.31], [-2.34, 4.26, 37.7], [-0.01, 5.75, 37.68], [-2.33, 6.9, 37.68], [-11.68, 0.12, 35.6], [-11.65, 2.87, 35.56], [-2.36, 5.64, 35.56], [-1.16, 6.32, 33.44], [-3.53, -0.54, 33.45], [-10.48, 0.78, 33.45], [-3.5, 6.32, 31.32], [-1.13, 4.93, 31.32], [-1.18, 7.72, 31.33], [-2.33, 4.27, 29.22], [-0.02, 5.57, 29.12], [-2.29, 7.01, 29.2], [-2.3, 0.19, 26.91], [0.01, 6.69, 26.79], [-2.38, 5.77, 27.17], [-4.67, 0.12, 37.7], [-2.34, 1.62, 37.68], [-4.66, 2.76, 37.68], [-2.33, 0.12, 35.6], [-2.31, 2.87, 35.56], [-4.7, 1.51, 35.56], [-3.5, 2.19, 33.44], [-5.87, 3.6, 33.45], [-1.14, 0.78, 33.45], [-5.83, 2.19, 31.32], [-3.48, 0.78, 31.33], [-3.54, 3.59, 31.33], [-4.67, 0.14, 29.18], [-2.32, 1.49, 29.2], [-4.67, 2.91, 29.17], [-4.82, 4.3, 26.84], [-2.37, 2.82, 27.18], [-4.61, 1.66, 27.12], [-7.01, 4.26, 37.7], [-4.68, 5.75, 37.68], [-7.0, -1.37, 37.68], [-4.67, 4.26, 35.6], [-4.64, -1.26, 35.56], [-7.04, 5.64, 35.56], [-5.84, -1.95, 33.44], [-8.2, -0.54, 33.45], [-3.47, 4.91, 33.45], [-8.18, -1.94, 31.31], [-5.81, 4.92, 31.32], [-5.86, -0.55, 31.32], [-7.01, 4.27, 29.19], [-4.7, 5.64, 29.17], [-6.99, -1.24, 29.16], [-6.84, 0.17, 26.84], [-4.62, -1.35, 27.1], [-7.1, -2.5, 27.1]], "largest_force_eV_per_A": 0.079}, "run_times": ["structure search with the learned potential PET-MAD and D3 (240 atoms): 773 s on 16 vCPUs (AMD EPYC).", "r²SCAN+rVV10 potentials and edges of a bulk crystal in our DFT code (5 atoms): 4 s on 16 vCPUs (AMD EPYC).", "HSE06 band edges of a bulk crystal in our DFT code (5 atoms): 10 s on 16 vCPUs (AMD EPYC).", "r²SCAN+rVV10 relaxation of a slab in our DFT code, 5 runs (90 to 240 atoms): 27 to 743 s each on 16 vCPUs (AMD EPYC, Intel Xeon).", "r²SCAN+rVV10 single point of a slab in our DFT code, 2 runs (240 atoms): 279 to 282 s each on 60 vCPUs (AMD EPYC).", "r²SCAN+rVV10 single point of a slab in our DFT code, 3 runs (90 to 150 atoms): 61 to 250 s each on 16 vCPUs (AMD EPYC, Intel Xeon)."]}